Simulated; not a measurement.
{"material": "amorphous Si₅₉Sr₂₈Al₁₃ oxynitride with 21% N", "family": "silicate, aluminate and oxynitride glasses", "design": {"Al": 13, "Mg": 0, "Sr": 28, "La": 0, "Y": 0, "Sc": 0, "Ta": 0, "Ti": 0, "nitrogen": 21}, "nominal_atomic_percent": {"Si": 23.62, "Sr": 11.21, "Al": 5.21, "O": 47.37, "N": 12.59}, "method": "One small cell of this glass, which a learned potential quenched from the melt. r²SCAN in the DFT code relaxed the atoms without spin, in a cell whose volume the potential had set, and HSE06 was run on the result. A gap lies between a cell's highest filled and lowest empty levels at Γ, so tail and defect states count. The formation energy is from the elements' crystals and O₂ and N₂ molecules, with no correction. The quench is many orders of magnitude faster than any real melt's, and the glass has no hydrogen or pores, so a deposited film may be denser or lighter. This composition may crystallise, unmix or lose nitrogen when it is really melted.", "check_against_measurements": "None of these values has been checked against measurements.", "atoms_in_the_cell": {"Al": 4, "N": 10, "O": 38, "Si": 19, "Sr": 9}, "shows_crystalline_order": false, "formation_energy_ev_per_atom": -2.66, "r2scan_gap_ev": 3.707, "hse06_gap_ev": 4.66, "relaxation": {"converged": true, "steps": 5, "energy_change_ev": -0.125, "largest_force_left_ev_per_angstrom": 0.04}, "structure_from_the_learned_potential": {"cubic_cell_side_angstrom": 10.43, "positions_angstrom": {"Al": [[7.371, 6.817, 9.249], [1.903, 0.305, 5.224], [2.742, 10.221, 9.578], [9.952, 8.054, 7.193]], "N": [[2.805, 5.912, 8.735], [4.365, 6.834, 3.485], [9.854, 8.554, 2.98], [4.961, 4.586, 5.135], [7.163, 2.836, 9.784], [1.47, 6.566, 3.552], [2.306, 8.666, 2.509], [3.892, 7.134, 6.425], [9.016, 7.103, 8.453], [10.001, 9.173, 0.037]], "O": [[6.518, 5.507, 10.017], [2.03, 3.453, 9.595], [1.909, 3.957, 3.492], [0.623, 1.367, 5.628], [1.169, 7.497, 7.254], [6.138, 7.092, 5.676], [3.342, 0.124, 6.18], [6.184, 3.837, 7.408], [8.31, 10.412, 1.738], [3.532, 3.667, 7.41], [1.958, 5.334, 5.998], [4.585, 3.77, 9.757], [1.277, 9.112, 4.94], [9.285, 2.915, 1.362], [2.939, 6.412, 1.052], [8.428, 2.616, 7.162], [10.172, 4.61, 4.838], [3.123, 0.321, 0.843], [7.361, 9.216, 3.909], [5.842, 3.896, 1.587], [9.744, 9.714, 7.836], [9.214, 1.223, 9.621], [1.252, 0.515, 9.064], [4.915, 1.956, 6.03], [8.252, 7.222, 0.415], [9.714, 3.869, 9.438], [6.316, 1.135, 7.87], [6.081, 7.627, 8.363], [5.843, 0.511, 2.61], [8.039, 6.586, 3.765], [0.661, 6.752, 10.346], [9.071, 8.153, 5.643], [5.53, 9.522, 6.617], [0.617, 0.295, 1.952], [8.026, 1.324, 4.06], [2.703, 8.481, 9.698], [2.684, 0.706, 3.524], [4.104, 0.377, 8.632]], "Si": [[9.778, 9.673, 1.66], [2.417, 6.511, 7.088], [7.086, 2.599, 8.038], [1.254, 5.098, 4.489], [1.002, 8.232, 3.628], [4.718, 6.255, 5.074], [2.304, 6.973, 10.016], [10.183, 10.383, 9.257], [9.64, 7.529, 10.001], [5.38, 7.885, 6.949], [3.249, 4.223, 8.94], [4.698, 0.557, 7.084], [7.369, 0.259, 3.075], [8.887, 2.765, 10.241], [4.856, 3.563, 6.453], [2.237, 10.34, 2.143], [2.917, 7.006, 2.628], [6.047, 4.02, 10.428], [8.577, 8.05, 4.074]], "Sr": [[6.511, 6.235, 2.041], [8.049, 5.233, 5.843], [4.622, 9.368, 4.202], [0.802, 4.442, 0.924], [5.777, 0.708, 0.065], [10.169, 2.385, 3.618], [4.265, 2.902, 3.305], [8.239, 0.309, 6.239], [0.581, 2.827, 7.622]]}}, "structure_relaxed_by_dft": {"cubic_cell_side_angstrom": 10.43, "positions_angstrom": {"Al": [[7.378, 6.814, 9.261], [1.873, 0.319, 5.246], [2.732, 10.225, 9.582], [9.964, 8.063, 7.186]], "N": [[2.796, 5.913, 8.744], [4.368, 6.838, 3.475], [9.872, 8.564, 2.99], [4.942, 4.59, 5.137], [7.162, 2.838, 9.759], [1.482, 6.574, 3.586], [2.321, 8.668, 2.511], [3.893, 7.138, 6.422], [9.01, 7.112, 8.445], [9.998, 9.166, 0.021]], "O": [[6.517, 5.512, 10.035], [2.039, 3.45, 9.611], [1.923, 3.962, 3.537], [0.587, 1.383, 5.619], [1.182, 7.524, 7.274], [6.131, 7.088, 5.655], [3.327, 0.123, 6.186], [6.185, 3.833, 7.401], [8.323, 10.392, 1.732], [3.529, 3.681, 7.422], [1.973, 5.349, 6.016], [4.59, 3.772, 9.758], [1.287, 9.122, 4.944], [9.25, 2.896, 1.363], [2.929, 6.403, 1.06], [8.429, 2.613, 7.142], [10.188, 4.633, 4.887], [3.135, 0.329, 0.845], [7.37, 9.175, 3.877], [5.858, 3.855, 1.578], [9.769, 9.73, 7.816], [9.216, 1.218, 9.609], [1.248, 0.527, 9.078], [4.881, 1.967, 6.036], [8.269, 7.181, 0.433], [9.7, 3.86, 9.438], [6.311, 1.135, 7.849], [6.091, 7.62, 8.351], [5.846, 0.447, 2.567], [8.097, 6.555, 3.766], [0.65, 6.753, 10.349], [9.099, 8.125, 5.626], [5.526, 9.522, 6.596], [0.626, 0.295, 1.947], [7.997, 1.302, 4.037], [2.688, 8.484, 9.728], [2.686, 0.709, 3.52], [4.1, 0.377, 8.634]], "Si": [[9.794, 9.662, 1.657], [2.422, 6.523, 7.104], [7.085, 2.59, 8.014], [1.267, 5.102, 4.516], [1.023, 8.239, 3.639], [4.708, 6.259, 5.071], [2.292, 6.973, 10.031], [10.18, 10.384, 9.246], [9.635, 7.523, 9.995], [5.39, 7.884, 6.935], [3.247, 4.226, 8.952], [4.689, 0.552, 7.078], [7.369, 0.226, 3.054], [8.88, 2.749, 10.238], [4.848, 3.568, 6.46], [2.242, 10.342, 2.142], [2.905, 7.006, 2.629], [6.05, 4.02, 10.416], [8.594, 8.033, 4.067]], "Sr": [[6.552, 6.172, 2.071], [8.086, 5.281, 5.895], [4.575, 9.385, 4.199], [0.727, 4.435, 0.883], [5.764, 0.744, 0.055], [10.132, 2.436, 3.632], [4.226, 2.939, 3.297], [8.305, 0.341, 6.206], [0.574, 2.861, 7.619]]}}, "run_times": ["a learned potential's quench at 7 K/ps in LAMMPS, 4 melts to a run, 4 runs (400 to 402 atoms): 3,430 to 4,405 s each on 4 vCPUs (AMD EPYC).", "a learned potential's quench of 6 small cells in LAMMPS (80 atoms): 447 s on 4 vCPUs (AMD EPYC).", "r²SCAN relaxation, 6 runs (80 atoms): 27 to 94 s each on 16 vCPUs (AMD EPYC, Intel Xeon).", "r²SCAN single point, 6 runs (80 atoms): 9 to 18 s each on 16 vCPUs (AMD EPYC, Intel Xeon).", "HSE06 single point, 6 runs (80 atoms): 18 to 21 s each on 16 vCPUs (AMD EPYC, Intel Xeon)."]}